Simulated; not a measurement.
{"property": "cleavage with guests", "host": "TaN", "host_structure": "WC-type", "plane": "(1 0 -1 0)", "guest": "O between sites", "coverage": "2.95 per nm², which is 1 in 4 of the plane's own cells", "series": ["The cleavage of WC-type TaN on (1 0 -1 0), with guests between sites, 1 in 4 cells", "The cleavage of WC-type TaN on (1 0 -1 0), with O between sites"], "definition": "The guests lie in an ordered sheet at the cut. The work of separation is the energy to part the crystal at a cut, per unit area, and so is the sum of the two new faces' energies. The rigid one moves the two sides apart with no atom relaxed, and the traction is its slope with the opening. The relaxed work's change for each guest is the guest's energy on the new face less that in the crystal, which is the segregation energy in Rice and Wang's theory of embrittlement. A negative one weakens the crystal. The number of guests is fixed, as in a fast fracture, and every cell is neutral. The relaxed work takes them from their lowest form in the crystal to their lowest on a face, and the rigid one parts the crystal as it has relaxed around them. The rigid values are those of one cut. The cut one layer further along, or one that leaves the guests on the other half, can be weaker. Other defects of the same atoms in the crystal, such as a guest on a host atom's site, with that atom pushed out, weren't searched, and may be lower. The z axis is the plane's normal, so a slab's upper face is (1 0 -1 0).", "method": "r²SCAN in VASP 6.6.1 (a patched build), on 40 sites that are 12.7 Å thick, in a cell of 5.87 × 6.47 Å at 63°, with about 12.5 Å of vacuum once they're apart. The learned potential PET-MAD ranked the plane's cuts, of which r²SCAN's lowest was taken, and searched the clean faces for a reconstruction in this cell. It then relaxed the guest from a grid over the faces and from just under them, and from the crystal's empty spheres near the cut, in 202 relaxations. r²SCAN relaxed the lowest forms, and every value and structure here is DFT's. In the crystal the plane's lattice and the cell's lean were held, and its height relaxed on the coarser mesh, so the traction at no opening isn't quite zero. The guest was given no moment of its own in its relaxations. In the guest's relaxations, the host's own atoms were given moments only on a face whose clean form has some. Proposed forms in which a layer peels off were left out, since in a metastable crystal they begin another phase. So were clean faces on which the search's heat or hard shakes had put an atom on another element's site, or sunk one metal below another, which takes diffusion. The slab's middle, with 8 of its atoms, was held as in the crystal. The rest was relaxed on 16 k-points, and the energy is on 48 k-points, with Methfessel–Paxton smearing of 0.2 eV and, where its faces differ, a dipole correction. A relaxation had that only if the slab has a gap and its two vacuum levels differ by over 1 eV. The closed cell has the same points in the plane, and its cut was opened by lengthening its third vector, with fewer points along that as it opens, which can move the curve's tail by up to 3% of the work. All values are from plane waves to 600 eV and the PAW datasets Ta_sv_GW, N_GW_new and O_GW_new. Stresses were corrected for the basis's Pulay stress. Moments, parallel on each face, were tried on any d elements among the atoms that lose bonds, and then also on any C or N that loses about three or more. A magnetic state is given if it's over 4 meV lower, so where moments are just setting in, a traction can be too high by a few per cent of the peak. PBEsol, RPBE and r²SCAN+rVV10 repeated the key energies, and the traction at r²SCAN's peak, as single points on its structures, strained to their own lattices, but for r²SCAN+rVV10, which is on r²SCAN's. The other functionals had the starting moments of r²SCAN's magnetic states, and tried no others. Bader's charges are from critic2. Neighbours are listed out to 2.72 Å, or to 1.22 times the nearest one's distance if that is more, and gaps are those on the k-mesh. There is no spin–orbit coupling, zero-point motion or temperature.", "known_errors": "Values of this sort haven't been checked against measurements. In a few tests, a finer k-mesh, a thicker slab or single points in a second code, our DFT code, moved a guest's change in the relaxed work by about 0.01 eV, or under 1% of its cell's work. A harder search of 9 random cases moved none by over 0.01 eV. Those forms are included, but a face, or a guest on a site, may have a lower one too. The changes in the rigid work and the traction depend far more on the guest's form, and on how it lies to the cut: with N in AlN, two equally low forms give the first as 0.0 and −1.0 eV. ", "doubts": ["Some of these results are doubtful; see the notes after them."], "change_in_the_relaxed_work_eV_per_guest": {"r2SCAN": -2.23, "PBEsol": -2.2, "RPBE": -2.42, "r2SCAN+rVV10": -2.14}, "agreement_on_that_change": "The methods agree on the sign. They span 0.28 eV, or 12% of their mean size.", "change_in_the_relaxed_work_percent": {"r2SCAN": -25.3, "PBEsol": -24.9, "RPBE": -38.5, "r2SCAN+rVV10": -20.5}, "change_in_the_rigid_work_eV_per_guest": {"r2SCAN": null, "PBEsol": -2.56, "RPBE": -2.72, "r2SCAN+rVV10": null}, "change_in_the_peak_traction_percent": {"r2SCAN": -17.4, "PBEsol": -15.9, "RPBE": -18.9, "r2SCAN+rVV10": -16.7}, "agreement_on_the_traction's_change": "The methods agree on the sign. They span 3 percentage points, or 17% of their mean size.", "relaxed_work_of_separation_J_per_m2": {"with_guests": {"r2SCAN": 3.12, "PBEsol": 3.15, "RPBE": 1.792, "r2SCAN+rVV10": 3.93}, "clean": {"r2SCAN": 4.17, "PBEsol": 4.2, "RPBE": 2.92, "r2SCAN+rVV10": 4.94}}, "peak_traction_GPa": {"with_guests": {"r2SCAN": 51.9, "PBEsol": 53.0, "RPBE": 44.9, "r2SCAN+rVV10": 54.1}, "clean": {"r2SCAN": 62.9, "PBEsol": 63.0, "RPBE": 55.3, "r2SCAN+rVV10": 65.0}}, "cut": {"bonds_broken_in_the_cell": "8 Ta–N of 2.23 Å", "outermost_atoms": "4 N on the upper face and 4 Ta on the lower", "gap_between_its_atomic_planes_ang": 1.7}, "perfect_crystal_r2SCAN": {"space_group": "P-6m2 (187)", "conventional_cell_to_which_the_indices_refer": {"a_ang": 2.936, "c_ang": 2.885, "gamma": 120.0}, "atoms": [{"element": "Ta", "neighbours_ang": "6 N at 2.226", "bader_charge_e": 1.64}, {"element": "N", "neighbours_ang": "6 Ta at 2.226", "bader_charge_e": -1.64}]}, "guest_in_the_crystal_r2SCAN": {"distance_from_the_cut's_middle_ang": 0.03, "neighbours_ang": "3 Ta at 1.863, 4 N at 2.348, 2 N at 2.403", "bader_charge_e": -1.16, "expansion_along_the_normal_ang": 0.2, "starts_on_the_coarser_mesh": [{"start": "one of the search's", "ended": "as the one given"}, {"start": "a shake of the best", "energy_eV": 0.0}], "structure": {"cell_ang": [[0.0, -5.872, 0.0], [5.769, -2.936, 0.0], [0.0, -1.468, 12.912]], "atoms_ang": ["Ta -0.002 -1.392 0.971", "N -1.458 -0.014 1.758", "Ta -0.002 -2.950 3.468", "N -1.446 -1.487 4.323", "Ta -0.002 -4.416 6.023", "N -1.445 -2.948 6.867", "Ta -0.002 -5.898 8.561", "N -1.447 -4.418 9.400", "Ta -0.002 -7.354 11.167", "N -1.516 -5.972 11.971", "Ta 2.883 -1.482 0.850", "N 1.455 -0.014 1.758", "Ta 2.886 -2.950 3.464", "N 1.442 -1.487 4.323", "Ta 2.882 -4.418 6.021", "N 1.441 -2.948 6.867", "Ta 2.883 -5.886 8.569", "N 1.444 -4.418 9.400", "Ta 2.905 -7.354 11.149", "N 1.513 -5.972 11.971", "Ta 5.767 -1.573 0.971", "N 4.260 -0.014 1.826", "Ta 5.767 -2.950 3.501", "N 4.323 -1.478 4.323", "Ta 5.767 -4.420 6.021", "N 4.324 -2.952 6.867", "Ta 5.767 -5.874 8.562", "N 4.325 -4.418 9.431", "Ta 5.767 -7.354 10.998", "N 4.253 -5.799 11.971", "Ta 8.652 -1.482 0.850", "N 7.275 -0.014 1.826", "Ta 8.649 -2.950 3.464", "N 7.211 -1.478 4.323", "Ta 8.653 -4.418 6.021", "N 7.211 -2.952 6.867", "Ta 8.652 -5.886 8.569", "N 7.210 -4.418 9.431", "Ta 8.630 -7.354 11.149", "N 7.282 -5.799 11.971", "O -0.002 -2.950 -0.045"]}}, "guest_on_a_face_r2SCAN": {"face": "lower", "height_over_the_host's_outermost_atom_ang": 1.72, "neighbours_ang": "1 Ta at 1.724", "bader_charge_e": -0.93, "work_function_eV": {"upper_face": 5.41, "lower_face": 6.05}, "starts_on_the_coarser_mesh": [{"start": "one of the search's", "ended": "as the one given"}, {"start": "one of the search's", "energy_eV": 0.02, "face": "upper", "height_over_the_host's_outermost_atom_ang": 1.72, "neighbours_ang": "1 Ta at 1.718"}, {"start": "a shake of the best", "energy_eV": 0.0}], "structure": {"cell_ang": [[0.0, -5.872, 0.0], [5.769, -2.936, 0.0], [0.0, 0.0, 25.7]], "atoms_ang": ["Ta 1.442 -1.469 7.974", "N 0.001 0.003 8.488", "Ta -0.012 -2.947 11.135", "N -1.473 -1.469 12.060", "Ta -0.001 -4.404 13.709", "N -1.443 -2.937 14.557", "Ta -0.001 -5.873 16.260", "N -1.442 -4.404 17.104", "Ta 0.000 -7.340 18.864", "N -1.443 -5.872 19.459", "Ta 4.312 -1.469 8.883", "N 2.882 0.003 8.488", "Ta 2.895 -2.947 11.135", "N 1.442 -1.469 11.945", "Ta 2.884 -4.404 13.709", "N 1.442 -2.937 14.557", "Ta 2.884 -5.873 16.260", "N 1.442 -4.404 17.104", "Ta 2.883 -7.340 18.864", "N 1.442 -5.872 19.460", "Ta 7.211 -1.469 8.864", "N 5.770 -0.005 8.488", "Ta 5.757 -2.926 11.135", "N 4.356 -1.469 12.060", "Ta 5.769 -4.404 13.709", "N 4.326 -2.937 14.557", "Ta 5.769 -5.872 16.260", "N 4.325 -4.404 17.104", "Ta 5.768 -7.340 18.864", "N 4.326 -5.872 19.459", "Ta 10.110 -1.469 8.883", "N 8.651 -0.005 8.488", "Ta 8.665 -2.926 11.135", "N 7.211 -1.469 12.062", "Ta 8.653 -4.404 13.709", "N 7.211 -2.937 14.557", "Ta 8.653 -5.872 16.260", "N 7.211 -4.404 17.107", "Ta 8.654 -7.340 18.864", "N 7.211 -5.873 19.460", "O 1.442 -1.469 6.250"]}}, "clean_slab_r2SCAN": {"work_function_eV": {"upper_face": 5.45, "lower_face": 3.86}, "largest_move_from_the_crystal's_sites_ang": 1.84}, "rigid_opening_with_guests_r2SCAN": {"columns": ["opening_ang", "energy_J_per_m2", "traction_GPa", "largest_moment_muB"], "rows": ["0 | 0.0 | 0.03 | –", "0.25 | 0.669 | 44.4 | –", "0.45 | 1.658 | 51.9 | –", "0.65 | 2.67 | 48.4 | –", "0.9 | 3.742 | 36.7 | –", "1.4 | 4.869 | 11.1 | 0.57", "2.2 | 5.335 | 2.98 | 0.65", "apart | 5.591 | – | 0.61"]}, "rigid_opening_clean_r2SCAN": {"columns": ["opening_ang", "energy_J_per_m2", "traction_GPa", "largest_moment_muB"], "rows": ["0 | 0.0 | 0.01 | –", "0.25 | 0.727 | 50.0 | –", "0.45 | 1.879 | 62.3 | –", "0.51 | 2.256 | 62.9 | –", "0.65 | 3.128 | 60.9 | –", "0.9 | 4.535 | 50.7 | –", "1.4 | 6.119 | 12.6 | 0.72", "2.2 | 6.695 | 3.99 | 0.78", "apart | 6.938 | – | 0.2"]}, "notes_on_the_results": {"doubts": ["From either of two starts, a single point for PBEsol's value kept under half the moments of the state that it repeats, so it may be another magnetic state's.", "From either of two starts, a single point for RPBE's value kept under half the moments of the state that it repeats, so it may be another magnetic state's.", "r²SCAN gave the host's atoms at the faces moments of up to 0.61 μB, though the crystal isn't a magnet. It tends to overstate metals' magnetism.", "Even in the plane's own cell, the clean faces are a reconstruction that the search found, and which may need heat to form. Relaxed as they were cut, their work without spin is 1.98 J/m², or 48%, higher.", "In r²SCAN, with or without rVV10, the rigid cut's Ta face has several magnetic orders, and the cuts with and without the guest needn't be in the same one, so those two changes in the rigid work aren't given."]}, "run_times": ["r²SCAN relaxation of the crystal, in VASP (2 atoms): 229 s on 16 vCPUs (AMD EPYC).", "a search of cuts and their faces on the learned potential PET-MAD (10 atoms): 109 s on 16 vCPUs (AMD EPYC).", "r²SCAN relaxation of a slab, in VASP, 2 runs (10 atoms): 263 to 290 s each on 16 vCPUs (AMD EPYC).", "r²SCAN trial of moments, in VASP (10 atoms): 219 s on 16 vCPUs (AMD EPYC).", "r²SCAN relaxation of a slab, from a shake, in VASP (10 atoms): 478 s on 16 vCPUs (AMD EPYC).", "a search of faces in a wider cell on the learned potential PET-MAD (40 atoms): 562 s on 16 vCPUs (AMD EPYC).", "r²SCAN relaxation of a slab, in VASP, 3 runs (40 to 41 atoms): 622 to 1,313 s each on 32 vCPUs (AMD EPYC).", "r²SCAN trial of moments, in VASP (40 atoms): 1,871 s on 32 vCPUs (Intel Xeon).", "r²SCAN relaxation of a slab, from a shake, in VASP, 2 runs (40 to 41 atoms): 2,639 to 4,474 s each on 32 vCPUs (AMD EPYC).", "a search of a guest's sites on the learned potential PET-MAD (40 atoms): 127 s on 16 vCPUs (AMD EPYC).", "r²SCAN single point of the closed cell, in VASP, 3 runs (40 to 41 atoms): 424 to 1,225 s each on 32 vCPUs (AMD EPYC).", "r²SCAN single point of a slab, in VASP, 4 runs (40 to 41 atoms): 1,896 to 6,333 s each on 32 vCPUs (AMD EPYC, Intel Xeon).", "r²SCAN single point of a partly opened cut, in VASP, 13 runs (40 to 41 atoms): 791 to 5,781 s each on 32 vCPUs (AMD EPYC, Intel Xeon).", "PBEsol relaxation of the crystal, in VASP (2 atoms): 56 s on 16 vCPUs (AMD EPYC).", "PBEsol single point of the closed cell, in VASP, 2 runs (40 to 41 atoms): 699 to 873 s each on 32 vCPUs (AMD EPYC).", "PBEsol single point of a slab, in VASP, 6 runs (40 to 41 atoms): 795 to 3,629 s each on 32 vCPUs (AMD EPYC).", "PBEsol single point of a partly opened cut, in VASP, 2 runs (40 to 41 atoms): 960 to 984 s each on 32 vCPUs (AMD EPYC).", "RPBE relaxation of the crystal, in VASP (2 atoms): 53 s on 16 vCPUs (AMD EPYC).", "RPBE single point of the closed cell, in VASP, 2 runs (40 to 41 atoms): 761 to 842 s each on 32 vCPUs (AMD EPYC).", "RPBE single point of a slab, in VASP, 5 runs (40 to 41 atoms): 1,080 to 4,256 s each on 32 vCPUs (AMD EPYC, Intel Xeon).", "RPBE single point of a partly opened cut, in VASP, 2 runs (40 to 41 atoms): 764 to 906 s each on 32 vCPUs (AMD EPYC, Intel Xeon).", "r²SCAN+rVV10 single point of the closed cell, in VASP, 2 runs (40 to 41 atoms): 522 to 1,363 s each on 32 vCPUs (AMD EPYC).", "r²SCAN+rVV10 single point of a slab, in VASP, 4 runs (40 to 41 atoms): 2,311 to 8,896 s each on 32 vCPUs (AMD EPYC, Intel Xeon).", "r²SCAN+rVV10 single point of a partly opened cut, in VASP, 2 runs (40 to 41 atoms): 1,014 to 1,023 s each on 32 vCPUs (AMD EPYC, Intel Xeon).", "a search of a guest's sites under the faces on the learned potential PET-MAD (40 atoms): 38 s on 16 vCPUs (AMD EPYC).", "a search of a guest's sites in the crystal on the learned potential PET-MAD (40 atoms): 191 s on 16 vCPUs (Intel Xeon).", "r²SCAN relaxation of the crystal with its guest, in VASP (41 atoms): 916 s on 32 vCPUs (AMD EPYC).", "r²SCAN relaxation of the crystal with its guest, from a shake, in VASP (41 atoms): 3,000 s on 32 vCPUs (AMD EPYC)."]}